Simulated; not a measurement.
{"property": "energy of a planar fault", "host": "AlAs", "host_structure": "zinc-blende", "fault": "antiphase boundary on (1 1 0)", "condition": "2×10²⁰ free holes per cm³", "series": ["The antiphase boundary on (1 1 0) in zinc-blende AlAs, by free carriers"], "definition": "The energy is the excess over the perfect crystal, for each unit of the fault's area. The two elements change places across the boundary, so that as built like atoms bond, as many of each. As it relaxed, its two sides moved 0.4 Å sideways from the ideal structure's. The carriers have a uniform background of opposite charge in place of dopants, in the neutral crystal's lattice. The smearing weakens their binding, and a deep level can draw only on the carriers of this short cell.", "method": "r²SCAN, with plane waves and PAW, in a periodic cell of 60 atoms with no vacuum, and two boundaries in its 60 Å. Its structure was searched for in the unstrained neutral crystal. The learned potential PET-MAD relaxed 4 shaken starts, and 4 in cells doubled in the plane. r²SCAN relaxed the ideal structure, the potential's lowest and a shake of the best, with the atoms and the cell's third vector free. No atom was added or removed. The best was then shaken and relaxed again with the free carriers, so a quite different form that this favours would be missed. The plane waves faded out smoothly about a cutoff of 390 eV, with Gaussian smearing of 0.1 eV, and energies are taken to zero width. It was relaxed on 13×9×1 k-points, and its energy is on 25×18×2. The DFT code's search for lower electronic states ran on each final structure, and included magnetic ones. HSE06, PBEsol and LDA repeated it as single points on r²SCAN's structures, at 300, 300 and 300 eV. The structures were scaled by 0.999 for PBEsol and 0.991 for LDA, which brings the pure host to that functional's own volume. HSE06 took the coarser mesh, and its energies add r²SCAN's change from that to the finer one. There is no spin–orbit coupling, and no vibration or temperature. Neighbours are listed out to 3.00 Å, or to 1.22 times the nearest one's distance if that is more.", "known_errors": "Boundaries of this sort haven't been checked against measurements. Cells half as long again moved 14 faults' energies by 1.2 mJ/m² (0.5%) on average, and at most by 9 (2.5%). A search with about three times the starts changed none of 19 boundaries drawn at random. The effect of strain or of carriers hasn't been checked against measurements.", "fault_energy_mJ_per_m2": {"r2SCAN": 934, "HSE06": 883, "PBEsol": 816, "LDA": 848}, "agreement": "The methods agree on the sign. They span 118, or 14% of their mean size.", "at_the_fault_r2SCAN": {"energy_for_each_cell_of_the_plane_meV": 1329.8, "area_of_that_cell_ang2": 22.8, "on_the_coarser_mesh_mJ_per_m2": 934, "expansion_along_the_normal_ang": 0.082, "nearest_inequivalent_atoms": [{"element": "Al", "height_ang": -5.09, "neighbours_ang": "2 As at 2.451, 2 As at 2.456"}, {"element": "As", "height_ang": -5.04, "neighbours_ang": "2 Al at 2.456, 1 Al at 2.462, 1 Al at 2.473"}, {"element": "As", "height_ang": -3.08, "neighbours_ang": "3 Al at 2.451, 1 Al at 2.457"}, {"element": "Al", "height_ang": -3.05, "neighbours_ang": "2 As at 2.450, 1 As at 2.462, 1 As at 2.497"}, {"element": "As", "height_ang": -1.07, "neighbours_ang": "1 As at 2.455, 2 Al at 2.480, 1 Al at 2.497"}, {"element": "Al", "height_ang": -1.0, "neighbours_ang": "1 As at 2.457, 2 As at 2.480, 1 Al at 2.544"}]}, "perfect_crystal_r2SCAN": {"space_group": "F-43m (216)", "unstrained_cell_to_which_the_indices_refer": {"a_ang": 5.679, "b_ang": 5.679, "c_ang": 5.679, "alpha": 90.0, "beta": 90.0, "gamma": 90.0}, "bulk_modulus_at_fixed_shape_and_sites_GPa": 76, "unstrained_gap_eV": 1.81, "atoms": [{"element": "Al", "neighbours_ang": "4 As at 2.459", "bader_charge_e": 2.11}, {"element": "As", "neighbours_ang": "4 Al at 2.459", "bader_charge_e": -2.1}]}, "structure_r2SCAN": {"space_group": "Pmma (51)", "cell_ang": [[4.016, 0.0, 0.0], [0.0, 5.679, 0.0], [0.0, 0.0, 60.397]], "atoms_ang": ["Al 2.007 3.027 0.920", "As -0.001 4.445 0.925", "Al -0.001 0.187 2.931", "As 2.007 1.605 2.927", "Al 2.007 3.027 4.927", "As -0.001 4.446 4.944", "Al -0.001 0.189 6.949", "As 2.007 1.606 6.934", "Al 2.007 3.032 8.926", "As -0.001 4.447 8.973", "Al -0.001 0.216 10.964", "As 2.007 1.621 10.931", "Al 2.007 2.918 13.017", "As -0.001 4.373 12.943", "As -0.001 -0.113 15.088", "Al 2.007 1.342 15.014", "As 2.007 2.639 17.100", "Al -0.001 4.044 17.067", "As -0.001 -0.187 19.058", "Al 2.007 1.228 19.105", "As 2.007 2.654 21.097", "Al -0.001 4.071 21.082", "As -0.001 -0.186 23.087", "Al 2.007 1.233 23.104", "As 2.007 2.655 25.104", "Al -0.001 4.073 25.100", "As -0.001 -0.185 27.106", "Al 2.007 1.233 27.111", "As 2.007 2.655 29.115", "Al -0.001 4.073 29.115", "As -0.001 -0.185 31.124", "Al 2.007 1.233 31.119", "As 2.007 2.655 33.126", "Al -0.001 4.073 33.129", "As -0.001 -0.186 35.143", "Al 2.007 1.233 35.125", "As 2.007 2.654 37.133", "Al -0.001 4.071 37.148", "As -0.001 -0.187 39.172", "Al 2.007 1.228 39.125", "As 2.007 2.639 41.130", "Al -0.001 4.044 41.163", "As -0.001 -0.113 43.141", "Al 2.007 1.342 43.216", "Al 2.007 2.918 45.212", "As -0.001 4.373 45.287", "Al -0.001 0.216 47.266", "As 2.007 1.621 47.298", "Al 2.007 3.032 49.303", "As -0.001 4.447 49.257", "Al -0.001 0.189 51.281", "As 2.007 1.606 51.295", "Al 2.007 3.027 53.303", "As -0.001 4.446 53.285", "Al -0.001 0.187 55.299", "As 2.007 1.605 55.303", "Al 2.007 3.027 57.309", "As -0.001 4.445 57.305", "Al -0.001 0.187 59.314", "As 2.007 1.605 59.314"]}, "notes_on_the_results": {"doubts": ["In HSE06 the DFT code warned of excitonic_instability. That is a numerical caution on a cell with little or no gap, and not a finding."]}, "run_times": ["r²SCAN relaxation of the perfect crystal, in the DFT code (2 atoms): 7 s on 8 vCPUs (AMD EPYC).", "a search of a boundary's structures on the learned potential PET-MAD (60 atoms): 44 s on 16 vCPUs (AMD EPYC).", "r²SCAN relaxation of a fault, with single points of it and of the perfect crystal, in the DFT code (60 atoms): 628 s on 16 vCPUs (AMD EPYC).", "r²SCAN relaxation of a fault under its strain or carriers, with single points of it and of the perfect crystal, in the DFT code, in which at least one calculation stopped for want of memory (60 atoms): 1,148 s on 16 vCPUs (AMD EPYC).", "HSE06 single points on r²SCAN's structures, in the DFT code (60 atoms): 1,180 s on 16 vCPUs (Intel Xeon).", "PBEsol search for the perfect crystal's volume, in the DFT code (2 atoms): 4 s on 8 vCPUs (AMD EPYC).", "PBEsol single points on r²SCAN's structures, in the DFT code (60 atoms): 318 s on 32 vCPUs (Intel Xeon).", "LDA search for the perfect crystal's volume, in the DFT code (2 atoms): 10 s on 8 vCPUs (Intel Xeon).", "LDA single points on r²SCAN's structures, in the DFT code (60 atoms): 206 s on 32 vCPUs (Intel Xeon)."]}